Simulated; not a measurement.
{"formula": "Ca5Ge2N6", "space_group": "C2/m", "property": "pair of antisites", "of": {"defect": "Ca and Ge on each other's sites", "charge": 0}, "method": {"name": "r²SCAN supercell, relaxed in a fixed cell", "program": "dft", "known_error": "It wasn't checked against measurement; in our tests larger cells changed it by up to 0.52 eV, and may change it by more where the two atoms aren't neighbours or leave their sites."}, "notes": ["Two nearby atoms of unlike elements, from among Ca and Ge, were exchanged in a supercell of 78 atoms that repeats every 10.3 Å, and all atoms were relaxed in the fixed cell.", "Only the neutral defect was calculated, though in a crystal with a gap a charged one may cost less.", "An element's sites are numbered in the order in which the structure lists them.", "The remaining notes are on the crystal's structure and ground state.", "The gap in r²SCAN is typically 20 to 30% too narrow, by our tests."], "caution": "The crystal's structure or ground state is in some doubt; see the notes after the results.", "structure": {"cell": {"a": 6.337, "b": 10.25, "c": 12.065, "beta": 97.84}, "sites": [["Ca", "4g", 0, 0.1917, 0], ["Ca", "4h", 0, 0.2504, 0.5], ["Ca", "4i", 0.0896, 0, 0.7086], ["Ca", "8j", 0.0562, 0.3251, 0.7608], ["Ge", "4i", 0.3108, 0, 0.4323], ["Ge", "4i", 0.3424, 0, 0.9243], ["N", "4i", 0.3488, 0, 0.0826], ["N", "4i", 0.3923, 0, 0.5936], ["N", "8j", 0.1854, 0.1507, 0.3714], ["N", "8j", 0.2362, 0.1537, 0.86]], "relaxed_in": "r²SCAN", "starting_structure": "a guess, made by putting other elements into another crystal's structure, and relaxing or resizing it with learned potentials"}, "values": {"energy_to_exchange_two_nearby_atoms_eV": 3.65}, "ground_state": {"method": "r²SCAN", "program": "dft", "energy_above_hull_meV_per_atom": 0, "magnetic_order": "none"}, "notes_on_the_results": {"notes": ["The cheapest pair is Ca3–Ge1 (2.85 Å), whose exchange takes 3.65 eV.", "The mean distance to the atoms that were nearest to each site goes from 2.47 to 2.41 Å with Ge on Ca3's site (5 N, which end at 1.81 to 3.34 Å) and from 1.89 to 2.27 Å with Ca on Ge1's site (4 N). Those atoms are each site's nearest before the swap, and needn't be so afterwards. The distances that shorten by 0.4 Å or more, to under 3.6 Å, are 3 Ge–N from 2.45 to 1.82 Å, 1 Ca–N from 2.79 to 2.38 Å, 2 Ca–N from 3.02 to 2.57 Å, 1 Ca–Ge from 3.95 to 3.31 Å, 1 Ca–Ge from 3.95 to 3.52 Å, 1 Ge–N from 4.00 to 3.40 Å and 3 more, which may include new bonds. In all, 1 Ge and 2 N move by 0.7 to 0.8 Å.", "The crystal's gap in r²SCAN is 2.73 eV, and the swap leaves no level deep in it, and no free electrons or holes.", "A learned potential (PET-OMat) gave DFT its first guesses. It also pushed the atoms around this pair to look for other minima, and the lowest that it reached in that way led DFT to the form that counts. Also relaxed: Ca2–Ge1 (2.90 Å), 0.17 eV higher; Ca4–Ge2 (3.11 Å), 0.54 eV higher; Ca1–Ge2 (3.40 Å), 0.58 eV higher; Ca2–Ge2 (5.93 Å), 0.67 eV higher; Ca3–Ge1 (2.85 Å) from its first guess, 1.04 eV higher. Further pairs were relaxed only with that potential, which puts Ca1–Ge2 (3.15 Å), Ca1–Ge1 (6.35 Å) and Ca1–Ge1 (5.67 Å) higher, though it can misrank them, but can't rule out Ca2–Ge2 (5.87 Å), Ca4–Ge1 (3.14 Å) and Ca3–Ge2 (2.86 Å).", "The remaining notes are on the crystal's structure and ground state.", "Learned potentials relaxed some other structures of this formula and put them higher, and DFT didn't calculate them, so one may still be lower."]}, "run_times": {"this_property": ["The learned potential PET-OMat, relaxations of a supercell with an antisite pair (78 atoms, 11 defect positions): 2.4 min on 16 vCPUs (Intel Xeon).", "r²SCAN relaxation in a fixed cell, 7 runs (78 atoms, 6 k-points): from 24 s (5 steps) to 44 s (6 steps) on 16 vCPUs, summing to 4.0 min.", "r²SCAN single point, 14 runs: from 21 s (26 atoms, 54 k-points) to 62 s (78 atoms, 6 k-points, spin-polarised) on 16 vCPUs, summing to 7.8 min.", "r²SCAN single point (26 atoms, 18 k-points): 9 s on 4 vCPUs (Intel Xeon).", "Together these used 3.8 vCPU-hours.", "Its runs, timed or not, include those on the perfect crystal."]}}